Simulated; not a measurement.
{"what": "One Ar atom of 15 eV hits Si(100)-(2×1), with one H on each dimer atom, along the normal, as an ion from a plasma would", "aimed_at": "a point 0.1 Å from the middle of the widest gap between the top atoms", "series": "Other records change one of the energy, the projectile, the angle, the aim and the surface.", "method": "Born–Oppenheimer dynamics on r²SCAN forces from plane-wave PAW DFT in VASP, at a cutoff of 400 eV, with the PAW files Si_GW, H_GW and Ar_GW, the Γ point, Gaussian smearing of 0.08 eV and no dipole correction. Our script moved the atoms by velocity Verlet, with a varying time step. The slab was relaxed in r²SCAN, to forces of 0.04 eV/Å, and starts at rest, with no thermal or zero-point motion. The Ar arrives as a neutral atom with 15 eV far from the surface, and stands for an ion that has been neutralised on its way in. The atoms at the slab's back are on weak springs, with friction and a mass of at least 16 daltons, so that they take up the shock as a deep solid would. Atoms over 6.1 Å to the side of the first contact have a weaker friction, which takes up what would have spread sideways, unless the projectile has touched them or they're off their sites. Spin-polarised states are tried as atoms come loose. They're also tried every 70 steps while a bond is broken. If a trial's state is lower, and the atom or group that gains the moment is loose, that gets the difference back as motion, having been pulled back by too high a state. Otherwise the difference is lost. Whatever comes clear of the slab is taken out of the cell, and its energy is corrected for the rest of its way by calculating it and the slab apart. The run ends 60 fs after the last atom had 1 eV or was on its way out, or at a limit of time or steps. It goes on for up to 510 fs after the hardest collision while a halogen, or a projectile heavier than He, is driven in and most of the energy is potential, since it may then rebound. If a bond has changed, an atom other than H is over 2 Å from its place, or the slab has gained or lost an atom, it's then relaxed with its back held, which is a sudden quench.", "surface": "The slab was cut from the bulk crystal, with 7 atomic layers and an H-capped back. The lowest 2 layers and their H are held. This is the flat monohydride, whereas a wafer that was last cleaned in HF is rougher and richer in H. For this impact it was repeated sideways, to 2 times the area and thickened by 2.7 Å of its crystal. The cell is Si₁₄₄H₄₈, over 236 Å², and 13.1 Å thick. Here only 64 atoms count as its back, and the rest are free.", "known_errors": "This is one trajectory, and no yield or mean. The first collision changes smoothly with the aim and the energy, but what leaves and what damage stays can change wholly with a shift of a few tenths of an Å, as a real surface's vibrations would bring. The surface is undamaged, where one under a plasma is soon disordered. The electrons stay in their ground state, so an ion's neutralisation energy and any heating of the electrons are left out. Along the part of its path that lies no more than 1 Å outside the slab, Lindhard and Scharff's formula puts the projectile's loss to them at 1.0 eV (7% of its energy), which is only a rough guide for so slow an atom. The usual cells' sizes and frictions were tested with the learned potential NEP89 and a ZBL repulsion, on 780 impacts of Ar at 25 to 75 eV on 13 surfaces, against cells of about 800 to 1,500 atoms, which for the amorphous ones were wider but no deeper. The projectile's fate was the same in 97%, and the energy that it kept differed by a mean 0.4% of the impact's. Where either cell lost an atom off its top, both lost as many in about 70%. The counts of broken bonds differed by 28% of their mean. This sort of impact hasn't been checked against measurements.", "depths": "Depths count down from the host's top, which is the highest atom of its own elements in the slab at rest, outside any loose molecule, and are negative above that. Bonds are judged by distance.", "first_atoms_near_the_line_of_flight_in_r²SCAN": [{"atom": "Si", "depth_Å": 1.22, "off_the_line_by_Å": 1.91, "bonded_to": "4 Si", "its_shortest_bond_Å": 2.35}, {"atom": "Si", "depth_Å": 2.45, "off_the_line_by_Å": 0.15, "bonded_to": "4 Si", "its_shortest_bond_Å": 2.38}, {"atom": "Si", "depth_Å": 3.84, "off_the_line_by_Å": 1.83, "bonded_to": "4 Si", "its_shortest_bond_Å": 2.37}, {"atom": "Si", "depth_Å": 6.65, "off_the_line_by_Å": 1.8, "bonded_to": "4 Si", "its_shortest_bond_Å": 2.34}], "outcome_in_r²SCAN": "The Ar is reflected, and keeps 0.76 eV (5.1% of its energy). Nothing else leaves within 554 fs. No bond is left broken or new.", "the_trajectory_in_r²SCAN": {"fs": 554, "steps": 259, "the_projectile's_greatest_depth_Å": 1.2, "its_closest_approaches_Å": {"H": 2.76, "Si": 1.84}, "falls_to_a_lower_electronic_state": ["0.01 eV at 297 fs"], "what_came_clear": [{"what": "Ar", "through": "the top", "clear_after_fs": 473, "kinetic_energy_far_away_eV": 0.76, "degrees_from_the_normal": 12, "turned_by_degrees": 168, "cost_of_the_rest_of_its_way_when_taken_out_eV": 0.03}], "greatest_kinetic_energy_of_one_of_the_slab's_atoms_eV": {"Si": {"in_the_trajectory": 3.07, "from_a_head-on_collision_of_two_free_atoms": 14.54}, "H": {"in_the_trajectory": 0.15, "from_a_head-on_collision_of_two_free_atoms": 1.44}}, "where_the_energy_is_at_the_end_eV": {"the_motion_of_all_that_left": 0.76, "the_motion_of_all_that_stayed": 4.0, "potential_energy": 6.0, "taken_up_by_friction": 4.43, "lost_in_changes_of_electronic_state": 0.01, "lost_by_the_total's_error": -0.21}, "some_steps": {"columns": ["fs", "the projectile's depth, Å", "its kinetic energy, eV", "its nearest atom, Å", "the slab's kinetic energy, eV", "the potential energy, eV"], "rows": [[1.3, -2.79, 15.02, "H 3.04", 0.0, -0.02], [8.9, -2.14, 14.98, "H 2.82", 0.0, 0.03], [16.6, -1.49, 14.83, "H 2.76", 0.01, 0.17], [24.3, -0.84, 14.26, "Si 2.82", 0.01, 0.74], [32.3, -0.19, 12.27, "Si 2.42", 0.07, 2.65], [41.5, 0.44, 7.3, "Si 2.08", 0.75, 6.95], [50.3, 0.86, 2.72, "Si 1.84", 2.92, 9.36], [59.1, 1.08, 0.58, "Si 1.98", 5.07, 9.34], [142.7, 1.01, 0.04, "H 3.20", 2.14, 12.64], [268.1, 0.24, 0.15, "Si 2.38", 2.95, 10.64], [382.5, -1.46, 0.72, "H 2.90", 3.89, 8.06], [448.5, -2.7, 0.78, "H 2.96", 4.91, 6.32], [490.3, null, null, null, 7.04, 3.67], [532.1, null, null, null, 4.66, 5.59]]}}, "the_hardest_collision": {"about": "The step with the greatest force on the projectile, before anything had left. Its potential energy counts from the slab at rest and the projectile far away, and is a single point in each method on r²SCAN's structures. ", "fs": 50.3, "depth_Å": 0.86, "nearest_atom": "Si", "distance_Å": 1.84, "r²SCAN_force_eV_per_Å": 11.4, "the_projectile's_kinetic_energy_eV": 2.72, "potential_energy_eV": {"r²SCAN": 9.36, "r²SCAN+rVV10": 9.17, "PBEsol": 8.56, "RPBE": 9.82, "HSE06": 9.44}, "the_methods'_spread": "1.26 eV, which is 8% of the impact's energy"}, "tests": [{"test": "The whole impact again in PBEsol, on the slab relaxed in that at the same lattice", "outcome": "The Ar is reflected, and keeps 0.89 eV (5.9% of its energy). Nothing else leaves within 701 fs. Once relaxed, atoms of the slab that have moved by over 1 Å: 2 Si (the deepest began 2.4 Å beneath the host's top). The furthest move is 1.42 Å. Bonds between its remaining atoms that are broken: 2 Si–Si. New ones: 2 Si–Si (2.47 to 2.60 Å).", "the_projectile's_greatest_depth_Å": 1.37, "the_fastest_recoil_eV": 3.89}, {"test": "The whole impact again in RPBE, on the slab relaxed in that at the same lattice", "outcome": "The Ar is reflected, and keeps 0.79 eV (5.3% of its energy). Nothing else leaves within 649 fs. Once relaxed, atoms of the slab that have moved by over 1 Å: 1 Si (it began 2.5 Å beneath the host's top). The furthest move is 2.08 Å. Bonds between its remaining atoms that are broken: 2 Si–Si. New ones: none.", "the_projectile's_greatest_depth_Å": 1.22, "the_fastest_recoil_eV": 3.01}], "starting_structure": {"about": "36 atoms at and beneath the first contact, relaxed in r²SCAN. All places are in Cartesian Å, with x and y from the aim, and z from the host's top. The line of flight crosses x = y = 0 at z = -0.01.", "cell": [[10.872, 10.872, 0.0], [-10.872, 10.872, 0.0], [0.0, 0.0, 27.1]], "r²SCAN_gap_on_these_k-points_eV": 1.33, "atoms": ["H 2.70 -0.11 1.39", "H -0.02 -2.83 1.39", "H -0.28 2.87 1.40", "H -3.00 0.15 1.40", "Si -0.66 3.25 0.00", "Si -3.38 0.53 0.00", "Si 4.78 -2.19 0.00", "Si 2.06 -4.91 0.00", "Si 3.08 -0.49 -0.01", "Si 0.36 -3.20 -0.01", "Si -2.36 4.95 -0.01", "Si -5.08 2.23 -0.01", "Si -1.58 1.46 -1.21", "Si 1.13 4.17 -1.21", "Si -4.30 -1.26 -1.21", "Si 3.85 -3.98 -1.21", "Si 1.29 -1.42 -1.22", "Si 4.01 1.30 -1.22", "Si -1.43 -4.13 -1.22", "Si -0.15 0.02 -2.45", "Si 2.57 2.74 -2.45", "Si -2.87 -2.70 -2.45", "Si 2.57 -2.70 -2.71", "Si -2.86 2.73 -2.71", "Si 5.29 0.02 -2.71", "Si -0.14 -5.42 -2.71", "Si 1.21 1.38 -3.84", "Si -1.51 -1.34 -3.84", "Si 3.93 -1.34 -4.03", "Si 1.22 -4.06 -4.03", "Si -1.50 4.09 -4.03", "Si -4.22 1.37 -4.03", "Si 2.55 0.04 -5.29", "Si -0.17 -2.67 -5.29", "Si -0.11 2.70 -5.30", "Si -2.83 -0.01 -5.30"]}, "run_times": ["r²SCAN relaxation in VASP (192 atoms): 1,666 s on 32 vCPUs (AMD EPYC).", "single points of a free atom or molecule in VASP, in several spin states (r²SCAN) (1 atoms): 32 s on 16 vCPUs (AMD EPYC).", "a leg of a r²SCAN trajectory in VASP, 5 runs (193 atoms): 921 to 7,389 s each on 32 vCPUs (AMD EPYC).", "single points in VASP (r²SCAN, r²SCAN+rVV10, PBEsol, RPBE), 2 runs (192 to 193 atoms): 317 to 479 s each on 32 vCPUs (AMD EPYC).", "single points of a free atom or molecule in VASP, in several spin states (r²SCAN, r²SCAN+rVV10, PBEsol, RPBE) (1 atoms): 54 s on 16 vCPUs (AMD EPYC).", "r²SCAN single point in VASP, with Bader's charges by critic2 (192 atoms): 299 s on 32 vCPUs (Intel Xeon).", "PBEsol relaxation in VASP (192 atoms): 537 s on 32 vCPUs (AMD EPYC).", "single points of a free atom or molecule in VASP, in several spin states (PBEsol) (1 atoms): 13 s on 16 vCPUs (AMD EPYC).", "a leg of a PBEsol trajectory in VASP, 3 runs (193 atoms): 1,774 to 7,251 s each on 32 vCPUs (AMD EPYC).", "PBEsol relaxation in VASP, after an impact (192 atoms): 541 s on 32 vCPUs (AMD EPYC).", "RPBE relaxation in VASP (192 atoms): 926 s on 32 vCPUs (AMD EPYC).", "single points of a free atom or molecule in VASP, in several spin states (RPBE) (1 atoms): 24 s on 16 vCPUs (AMD EPYC).", "a leg of a RPBE trajectory in VASP, 2 runs (193 atoms): 6,299 to 7,267 s each on 32 vCPUs (AMD EPYC).", "RPBE relaxation in VASP, after an impact (192 atoms): 2,049 s on 32 vCPUs (Intel Xeon).", "single points in VASP (r²SCAN, HSE06), 2 runs (192 to 193 atoms): 1,495 to 1,523 s each on 32 vCPUs (Intel Xeon).", "single points of a free atom or molecule in VASP, in several spin states (r²SCAN, HSE06) (1 atoms): 52 s on 16 vCPUs (AMD EPYC)."]}